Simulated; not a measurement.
{"formula": "Ca2RuRh3Si4", "space_group": "P-4m2", "property": "Bader charges", "method": {"name": "r²SCAN, with Bader's analysis of the density", "program": "our DFT code", "known_error": "In our tests on over 100 crystals, our DFT code's and VASP's mean charges of an element differed by 0.01 e in the median, and by about 0.3 e at most, in perchlorates, where our DFT code's match a calculation with all the electrons."}, "notes": ["Sites are numbered by element in the order of the structure's list, and are given only where an element's atoms differ by 0.05 e or more.", "A Bader charge is not an oxidation state: in a salt it's usually smaller, and in an alloy it also counts how the atoms share the space.", "Our own script averages the atoms' charges, and gives any maximum of the density on a bond between two like atoms of a non-metal or metalloid to those atoms.", "Electrons between the atoms, as in an electride, count as an atom's unless the density has a maximum there."], "structure": {"cell": {"a": 4.103, "c": 9.913}, "sites": [["Ca", "2g", 0, 0.5, 0.2475], ["Ru", "1a", 0, 0, 0], ["Rh", "1b", 0.5, 0.5, 0], ["Rh", "1c", 0.5, 0.5, 0.5], ["Rh", "1d", 0, 0, 0.5], ["Si", "2g", 0, 0.5, 0.6226], ["Si", "2g", 0, 0.5, 0.8823]], "relaxed_in": "r²SCAN", "starting_structure": "a guess, made by putting other elements into another crystal's structure, and relaxing or resizing it with learned potentials"}, "values": {"mean_charges_e": {"Ca": 1.42, "Ru": -1.03, "Rh": -1.06, "Si": 0.34}, "charges_of_unlike_sites_e": {"Rh1": -1.13, "Rh2": -1.03, "Rh3": -1.02, "Si1": 0.32, "Si2": 0.37}, "mean_basin_volumes_Å3": {"Ca": 12.8, "Ru": 20.2, "Rh": 20.2, "Si": 15.2}}, "ground_state": {"method": "r²SCAN", "program": "our DFT code", "energy_above_hull_meV_per_atom": 2, "magnetic_order": "none"}, "run_times": {"this_property": ["Our DFT code, r²SCAN single point with Bader charges (10 atoms, 576 k-points): 51 s on 4 vCPUs (AMD EPYC)."]}}